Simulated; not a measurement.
{"series": "Ordered monolayers: R–SH → RS* + ½ H₂; bare Ta(110); 3.26 molecules per nm²", "what_changes": "the tail", "about": "These values are gathered from the members' own records, and the series may have further members that aren't given here. A pair of members is compared in the methods that have both. The methods disagree on it if two put it in opposite orders, each by more than any stated margin, and it's otherwise too close to tell if one is within that margin. Signs are counted likewise. A percentage is null where the mean size is within the margin. Agreement between methods doesn't show that they're right.", "quantities": [{"quantity": "the energy of the equation, per molecule, in eV", "methods_and_checks": ["Plane-wave PAW DFT in VASP 6.6.1, at 0 K with no vibrations. rev-vdW-DF2 relaxed the structures, and r²SCAN+rVV10, optB88-vdW and BEEF-vdW are single points on those. These calculations missed our marks against measured monolayers, as their changes of work function are off by 69 to 87%, mostly too negative, and their energies are unchecked. A second, harder search of 55 random layers found a packing over 0.1 eV lower for 3 of them, by up to 0.3 eV (16%). It moved their changes of work function, which depend strongly on the packing, by about 0.14 eV (12%) on average, and by up to 1.6 eV."], "members": [{"member": "R = 1H,1H,2H,2H-perfluorohexyl", "rev-vdW-DF2": -3.36, "r²SCAN+rVV10": -3.81, "optB88-vdW": -3.53, "BEEF-vdW": -3.16}, {"member": "R = pentafluorophenyl", "note": "A ring has leant over, and binds the metal through its own carbons, so its values are unlike an upright layer's, which in BEEF-vdW is often the lower.", "rev-vdW-DF2": -3.38, "r²SCAN+rVV10": -3.86, "optB88-vdW": -3.28, "BEEF-vdW": -2.62}, {"member": "R = 1H,1H,2H,2H-perfluorodecyl", "rev-vdW-DF2": -3.57, "r²SCAN+rVV10": -4.08, "optB88-vdW": -3.95, "BEEF-vdW": -3.5}, {"member": "R = 12,12,12-trifluorododecyl", "rev-vdW-DF2": -3.96, "r²SCAN+rVV10": -4.32, "optB88-vdW": -4.27, "BEEF-vdW": -3.59}], "agreement": {"margin": 0.1, "all methods": {"on_each_member's_sign": {"agree": 4, "disagree": 0}, "on_each_pair's_order": {"agree": 4, "disagree": 0, "too_close_to_tell": 2}}, "r²SCAN+rVV10 against rev-vdW-DF2": {"on_each_member's_sign": {"agree": 4, "disagree": 0}, "on_each_pair's_order": {"agree": 5, "disagree": 0, "too_close_to_tell": 1}, "mean_difference": -0.45, "mean_absolute_difference_as_percent_of_the_mean_size": 12.6, "mean_absolute_difference_in_changes_between_members_as_percent_of_their_mean_size": 24.1}, "optB88-vdW against rev-vdW-DF2": {"on_each_member's_sign": {"agree": 4, "disagree": 0}, "on_each_pair's_order": {"agree": 5, "disagree": 0, "too_close_to_tell": 1}, "mean_difference": -0.19, "mean_absolute_difference_as_percent_of_the_mean_size": 6.7, "mean_absolute_difference_in_changes_between_members_as_percent_of_their_mean_size": 79.4}, "BEEF-vdW against rev-vdW-DF2": {"on_each_member's_sign": {"agree": 4, "disagree": 0}, "on_each_pair's_order": {"agree": 4, "disagree": 0, "too_close_to_tell": 2}, "mean_difference": 0.35, "mean_absolute_difference_as_percent_of_the_mean_size": 9.8, "mean_absolute_difference_in_changes_between_members_as_percent_of_their_mean_size": 112.6}}}, {"quantity": "the change of work function, in eV", "methods_and_checks": ["Plane-wave PAW DFT in VASP 6.6.1, at 0 K with no vibrations. rev-vdW-DF2 relaxed the structures, and r²SCAN+rVV10, optB88-vdW and BEEF-vdW are single points on those. These calculations missed our marks against measured monolayers, as their changes of work function are off by 69 to 87%, mostly too negative, and their energies are unchecked. A second, harder search of 55 random layers found a packing over 0.1 eV lower for 3 of them, by up to 0.3 eV (16%). It moved their changes of work function, which depend strongly on the packing, by about 0.14 eV (12%) on average, and by up to 1.6 eV."], "members": [{"member": "R = 1H,1H,2H,2H-perfluorohexyl", "rev-vdW-DF2": -0.08, "r²SCAN+rVV10": -0.2, "optB88-vdW": -0.04, "BEEF-vdW": 0.01}, {"member": "R = pentafluorophenyl", "note": "A ring has leant over, and binds the metal through its own carbons, so its values are unlike an upright layer's, which in BEEF-vdW is often the lower.", "rev-vdW-DF2": 0.48, "r²SCAN+rVV10": 0.3, "optB88-vdW": 0.56, "BEEF-vdW": 0.63}, {"member": "R = 1H,1H,2H,2H-perfluorodecyl", "rev-vdW-DF2": -0.13, "r²SCAN+rVV10": -0.25, "optB88-vdW": -0.09, "BEEF-vdW": -0.04}, {"member": "R = 12,12,12-trifluorododecyl", "rev-vdW-DF2": -1.31, "r²SCAN+rVV10": -1.44, "optB88-vdW": -1.3, "BEEF-vdW": -1.24}], "agreement": {"margin": 0.3, "all methods": {"on_each_member's_sign": {"agree": 1, "disagree": 0, "too_close_to_tell": 3}, "on_each_pair's_order": {"agree": 5, "disagree": 0, "too_close_to_tell": 1}}, "r²SCAN+rVV10 against rev-vdW-DF2": {"on_each_member's_sign": {"agree": 1, "disagree": 0, "too_close_to_tell": 3}, "on_each_pair's_order": {"agree": 5, "disagree": 0, "too_close_to_tell": 1}, "mean_difference": -0.137, "mean_absolute_difference_as_percent_of_the_mean_size": 27.5, "mean_absolute_difference_in_changes_between_members_as_percent_of_their_mean_size": 3.5}, "optB88-vdW against rev-vdW-DF2": {"on_each_member's_sign": {"agree": 2, "disagree": 0, "too_close_to_tell": 2}, "on_each_pair's_order": {"agree": 5, "disagree": 0, "too_close_to_tell": 1}, "mean_difference": 0.0425, "mean_absolute_difference_as_percent_of_the_mean_size": 8.5, "mean_absolute_difference_in_changes_between_members_as_percent_of_their_mean_size": 3.9}, "BEEF-vdW against rev-vdW-DF2": {"on_each_member's_sign": {"agree": 2, "disagree": 0, "too_close_to_tell": 2}, "on_each_pair's_order": {"agree": 5, "disagree": 0, "too_close_to_tell": 1}, "mean_difference": 0.1, "mean_absolute_difference_as_percent_of_the_mean_size": 20.0, "mean_absolute_difference_in_changes_between_members_as_percent_of_their_mean_size": 4.4}}}]}